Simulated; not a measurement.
{"series": "Thermal ALD from MoCl4 and SiH3N(CH3)2", "what_changes": "the film or its face", "about": "These values are gathered from the members' own records, and the series may have further members that aren't given here. A pair of members is compared in the methods that have both. The methods disagree on it if two put it in opposite orders, each by more than any stated margin, and it's otherwise too close to tell if one is within that margin. Signs are counted likewise. A percentage is null where the mean size is within the margin. Agreement between methods doesn't show that they're right.", "quantities": [{"quantity": "the lowest temperature at which the film grows, limited or not, in K", "methods_and_checks": ["Our own mean-field simulations of thermal ALD on one face of the film, every 25 °C from 50 to 650 °C, with rate constants from plane-wave DFT: rev-vdW-DF2's structures and vibrations, and each functional's single points. Doses are 10 Pa of the precursor for 2 s and 100 Pa of each co-reactant for 10 s. optB88-vdW is close kin to rev-vdW-DF2, and RPBE has no dispersion, which can give a molecule a false barrier to landing. The model has only the film's own surface and buries free carbon only where a quantity says so, so it can miss the decomposition that ends a real window. It assumes that by-products never return, so that an uphill cycle can run, that a dose of Si or B limits itself, and that just one layer of a compound film can react in a cycle, and mixes freely. It also assumes that H and a co-reactant's own species don't crowd the precursor's, though in DFT's layers they do. Many windows rest on that, so a note gives rev-vdW-DF2's value with shared crowding where it differs. Each cycle has its own list of steps, whose choice can change a carbon-bearing precursor's growth hundreds of times, and decide whether there is any. A full layer can jam, since a step's products need their whole size in it, which can give a false lack of growth. Growth can be very sensitive to those sizes: making one residue 7% smaller cut one cycle's a hundredfold, and giving fragments that differ only in H their own sizes, in place of one, moved some onsets by over 200 K, in several functionals alike. Growth counts as the film's where it's near its composition, the precursor doesn't go on depositing with its residues, and no one foreign solid stays favoured, with over one atom a nm² of its foreign elements on the face, through all the doses (in unlimited growth, the precursor's) of the last cycle, or of most of the last ones where they swing. One usually is after some dose, so a real film may be impure. Growth doesn't count as self-limited where a longer dose of the precursor, or of a co-reactant with Al or Zn, was found to raise the deposit steeply, to several layers. All four functionals put every checked deposition from a halide, a carbonyl or RuO4 too far uphill, by about half of its enthalpy's mean size, so a lack of growth, or etching, may be false even where they agree. This model missed our pass mark against published processes (70% of each outcome right, and temperatures within 50 K, better than guessing their median and 75% in order). So did an earlier version, whose cases guided its changes. It ran at its own doses, on flat faces, and is fitted to no case, but wasn't built blind to any. Growth counted, self-limited or not, at any temperature that the paper tried, unless one foreign solid stayed favoured. The figures are rev-vdW-DF2's. Its new cases are too few for a pass. Of 6 processes that grew the metal, it grew it in 3, but all of those are just old cases with one more dose. In 6 that grew an oxide or a nitride, it grew no metal, but nothing else either. For 7 precursors, its temperatures of decomposition were a mean 219 K from the published ones (42% of the absolute temperature; +162 K with its sign), or 120 K (23%; +40 K) if their carbon can become graphite, against 85 K for guessing their median. Many of the published ones are only upper bounds, and one is disputed. On the old cases, which are no test of the changes, it grew the metal in 19 of the 24 that did (RPBE in 4, and rev-vdW-DF2 in 2 if every adsorbate crowds every other), and wrongly in 3 of the 11 that didn't. It was off by 78 K (16%; +58 K) in 18 lowest reported temperatures of growth, against 47 K for guessing, and by 267 K (50%; +255 K) in 8 of decomposition, or 126 K (24%; +37 K) with graphite, against 86 K. Temperatures outside 50 to 650 °C count as those ends, and without graphite 9 of the 15 precursors didn't decompose below 650 °C. Most of the processes that grew the metal burn the ligands of Ru, Rh or Ir, and none confirms the model's growth from a chloride, or of a silicide or an aluminide. The model also missed our pass mark on published processes for Co, Cu, Ni, Pt, W and four nitrides, with no silicide or aluminide among them. They were listed beforehand, but the model was then changed after runs on closely related cycles, and a few weren't calculated. In rev-vdW-DF2 it grew the metal in 13 of 15 that did (7 if every adsorbate crowds every other, and 4 in RPBE), though two of those were only a Cu precursor's own decomposition. The count stayed at 13 until more of nitrogen's steps were added, which made it 14, but that came after these results had been seen, so the gain is no test. It grew the metal in just 2 of 12 more that had been set aside as poorer tests. It grew a conducting nitride in 2 of 10 that did, and only from 450 °C. Of 28 that gave an oxide, another nitride or nothing, it wrongly grew the conductor in 11 (4 with that crowding), and nothing in 14. With O₂ or O₃ as the only co-reactant, all 12 processes of Co, Cu, Ni and W really gave oxides, but it gave the metal in 7. It was off by a mean 122 K (23% of the absolute temperature; +89 K with its sign) in 11 lowest reported temperatures of growth, most of all on the nitrides, against 79 K for guessing their median. In 11 temperatures of decomposition, many only bounds and none on Cu or Ni, it was off by 264 K (51%; +264 K), or 135 K (26%; +84 K) with graphite, against 66 K. Those figures count as 650 °C the 2 that didn't grow below that, and the 7 that didn't decompose (1 with graphite)."], "members": [{"member": "Mo₃Si(110)", "note": "None up to 923 K in rev-vdW-DF2, r²SCAN+rVV10, optB88-vdW and RPBE. In rev-vdW-DF2 at 225 to 400 °C a dose converts or removes nearly all of the main solid in the one layer within reach, so with a deeper reach it might go on."}, {"member": "Mo₅Si₃(110)", "note": "None up to 923 K in rev-vdW-DF2, r²SCAN+rVV10, optB88-vdW and RPBE. MoCl3 leaves as fast as its vapour pressure in the model allows at 350 to 400 °C in rev-vdW-DF2; 350 to 425 °C in r²SCAN+rVV10; 375 to 425 °C in optB88-vdW. That rate is an upper bound, and the pressure can be several powers of ten off, so any etching, onset or end of growth there is unsure."}, {"member": "hexagonal MoSi₂(10-11)", "note": "None up to 923 K in r²SCAN+rVV10, optB88-vdW and RPBE. With shared crowding, 798 K. The cycles already deposit from 748 K in rev-vdW-DF2 (solid C), 823 K in r²SCAN+rVV10 (solid C) and 873 K in optB88-vdW (solid C), and only the favouring of that solid keeps this from counting. How much of it would form wasn't calculated. At 375 °C in r²SCAN+rVV10 the cycles don't settle, but swing, and their mean is given. Such swings need the model's uniform layer, and may not be real. Near or below the simulated amounts of Cl* and N*, DFT's layers rebuild the face or react, so their saturation is unsure, and a real face may go on reacting.", "rev-vdW-DF2": 923.0}, {"member": "tetragonal MoSi₂(110)", "note": "With shared crowding, none. MoCl3 leaves as fast as its vapour pressure in the model allows at 350 to 375 °C in rev-vdW-DF2; 350 to 450 °C in r²SCAN+rVV10; 375 °C in optB88-vdW. That rate is an upper bound, and the pressure can be several powers of ten off, so any etching, onset or end of growth there is unsure. In rev-vdW-DF2 at 300 to 400 °C a dose converts or removes nearly all of the main solid in the one layer within reach, so with a deeper reach it might go on.", "rev-vdW-DF2": 423.0, "r²SCAN+rVV10": 523.0, "optB88-vdW": 423.0, "RPBE": 423.0}, {"member": "tetragonal MoSi₂(112)", "note": "None up to 923 K in RPBE. With shared crowding, 673 K. At 300 °C rev-vdW-DF2 favours solid MoCl2 after MoCl4, by 0.09 eV an atom. The model keeps such atoms on top, for another dose to remove, so a real film may be less pure, or that solid. Up to 400 °C the film is etched as MoCl3 in only some functionals (400 °C in RPBE), so that may be their error. At 400 °C that gas's vapour pressure is about 1e-3 Pa in rev-vdW-DF2, 1e-4 Pa in r²SCAN+rVV10, 1e-4 Pa in optB88-vdW and 1e8 Pa in RPBE. In rev-vdW-DF2 at 275 to 400 °C a dose converts or removes nearly all of the main solid in the one layer within reach, so with a deeper reach it might go on. Near or below the simulated amounts of Si*, DFT's layers rebuild the face or react, so their saturation is unsure, and a real face may go on reacting.", "rev-vdW-DF2": 473.0, "r²SCAN+rVV10": 548.0, "optB88-vdW": 523.0}], "agreement": {"all methods but RPBE": {"on_each_member's_sign": {"agree": 2, "disagree": 0}, "on_each_pair's_order": {"agree": 0, "disagree": 0, "too_close_to_tell": 1}}, "all methods": {"on_each_member's_sign": {"agree": 2, "disagree": 0}, "on_each_pair's_order": {"agree": 0, "disagree": 0, "too_close_to_tell": 1}}, "r²SCAN+rVV10 against rev-vdW-DF2": {"on_each_member's_sign": {"agree": 2, "disagree": 0}, "on_each_pair's_order": {"agree": 0, "disagree": 0, "too_close_to_tell": 1}, "mean_difference": 87.5, "mean_absolute_difference_as_percent_of_the_mean_size": 19.5}, "optB88-vdW against rev-vdW-DF2": {"on_each_member's_sign": {"agree": 2, "disagree": 0}, "on_each_pair's_order": {"agree": 1, "disagree": 0}, "mean_absolute_difference_as_percent_of_the_mean_size": 5.6, "mean_absolute_difference_in_changes_between_members_as_percent_of_their_mean_size": 100.0}}}, {"quantity": "the width of the film's window of self-limited growth up to 400 °C, in K (25 for each temperature in it)", "methods_and_checks": ["Our own mean-field simulations of thermal ALD on one face of the film, every 25 °C from 50 to 650 °C, with rate constants from plane-wave DFT: rev-vdW-DF2's structures and vibrations, and each functional's single points. Doses are 10 Pa of the precursor for 2 s and 100 Pa of each co-reactant for 10 s. optB88-vdW is close kin to rev-vdW-DF2, and RPBE has no dispersion, which can give a molecule a false barrier to landing. The model has only the film's own surface and buries free carbon only where a quantity says so, so it can miss the decomposition that ends a real window. It assumes that by-products never return, so that an uphill cycle can run, that a dose of Si or B limits itself, and that just one layer of a compound film can react in a cycle, and mixes freely. It also assumes that H and a co-reactant's own species don't crowd the precursor's, though in DFT's layers they do. Many windows rest on that, so a note gives rev-vdW-DF2's value with shared crowding where it differs. Each cycle has its own list of steps, whose choice can change a carbon-bearing precursor's growth hundreds of times, and decide whether there is any. A full layer can jam, since a step's products need their whole size in it, which can give a false lack of growth. Growth can be very sensitive to those sizes: making one residue 7% smaller cut one cycle's a hundredfold, and giving fragments that differ only in H their own sizes, in place of one, moved some onsets by over 200 K, in several functionals alike. Growth counts as the film's where it's near its composition, the precursor doesn't go on depositing with its residues, and no one foreign solid stays favoured, with over one atom a nm² of its foreign elements on the face, through all the doses (in unlimited growth, the precursor's) of the last cycle, or of most of the last ones where they swing. One usually is after some dose, so a real film may be impure. Growth doesn't count as self-limited where a longer dose of the precursor, or of a co-reactant with Al or Zn, was found to raise the deposit steeply, to several layers. All four functionals put every checked deposition from a halide, a carbonyl or RuO4 too far uphill, by about half of its enthalpy's mean size, so a lack of growth, or etching, may be false even where they agree. This model missed our pass mark against published processes (70% of each outcome right, and temperatures within 50 K, better than guessing their median and 75% in order). So did an earlier version, whose cases guided its changes. It ran at its own doses, on flat faces, and is fitted to no case, but wasn't built blind to any. Growth counted, self-limited or not, at any temperature that the paper tried, unless one foreign solid stayed favoured. The figures are rev-vdW-DF2's. Its new cases are too few for a pass. Of 6 processes that grew the metal, it grew it in 3, but all of those are just old cases with one more dose. In 6 that grew an oxide or a nitride, it grew no metal, but nothing else either. For 7 precursors, its temperatures of decomposition were a mean 219 K from the published ones (42% of the absolute temperature; +162 K with its sign), or 120 K (23%; +40 K) if their carbon can become graphite, against 85 K for guessing their median. Many of the published ones are only upper bounds, and one is disputed. On the old cases, which are no test of the changes, it grew the metal in 19 of the 24 that did (RPBE in 4, and rev-vdW-DF2 in 2 if every adsorbate crowds every other), and wrongly in 3 of the 11 that didn't. It was off by 78 K (16%; +58 K) in 18 lowest reported temperatures of growth, against 47 K for guessing, and by 267 K (50%; +255 K) in 8 of decomposition, or 126 K (24%; +37 K) with graphite, against 86 K. Temperatures outside 50 to 650 °C count as those ends, and without graphite 9 of the 15 precursors didn't decompose below 650 °C. Most of the processes that grew the metal burn the ligands of Ru, Rh or Ir, and none confirms the model's growth from a chloride, or of a silicide or an aluminide. The model also missed our pass mark on published processes for Co, Cu, Ni, Pt, W and four nitrides, with no silicide or aluminide among them. They were listed beforehand, but the model was then changed after runs on closely related cycles, and a few weren't calculated. In rev-vdW-DF2 it grew the metal in 13 of 15 that did (7 if every adsorbate crowds every other, and 4 in RPBE), though two of those were only a Cu precursor's own decomposition. The count stayed at 13 until more of nitrogen's steps were added, which made it 14, but that came after these results had been seen, so the gain is no test. It grew the metal in just 2 of 12 more that had been set aside as poorer tests. It grew a conducting nitride in 2 of 10 that did, and only from 450 °C. Of 28 that gave an oxide, another nitride or nothing, it wrongly grew the conductor in 11 (4 with that crowding), and nothing in 14. With O₂ or O₃ as the only co-reactant, all 12 processes of Co, Cu, Ni and W really gave oxides, but it gave the metal in 7. It was off by a mean 122 K (23% of the absolute temperature; +89 K with its sign) in 11 lowest reported temperatures of growth, most of all on the nitrides, against 79 K for guessing their median. In 11 temperatures of decomposition, many only bounds and none on Cu or Ni, it was off by 264 K (51%; +264 K), or 135 K (26%; +84 K) with graphite, against 66 K. Those figures count as 650 °C the 2 that didn't grow below that, and the 7 that didn't decompose (1 with graphite)."], "members": [{"member": "Mo₃Si(110)", "note": "In rev-vdW-DF2 at 225 to 400 °C a dose converts or removes nearly all of the main solid in the one layer within reach, so with a deeper reach it might go on.", "rev-vdW-DF2": 0.0, "r²SCAN+rVV10": 0.0, "optB88-vdW": 0.0, "RPBE": 0.0}, {"member": "Mo₅Si₃(110)", "note": "MoCl3 leaves as fast as its vapour pressure in the model allows at 350 to 400 °C in rev-vdW-DF2; 350 to 425 °C in r²SCAN+rVV10; 375 to 425 °C in optB88-vdW. That rate is an upper bound, and the pressure can be several powers of ten off, so any etching, onset or end of growth there is unsure.", "rev-vdW-DF2": 0.0, "r²SCAN+rVV10": 0.0, "optB88-vdW": 0.0, "RPBE": 0.0}, {"member": "hexagonal MoSi₂(10-11)", "note": "At 375 °C in r²SCAN+rVV10 the cycles don't settle, but swing, and their mean is given. Such swings need the model's uniform layer, and may not be real. Near or below the simulated amounts of Cl* and N*, DFT's layers rebuild the face or react, so their saturation is unsure, and a real face may go on reacting.", "rev-vdW-DF2": 0.0, "r²SCAN+rVV10": 0.0, "optB88-vdW": 0.0, "RPBE": 0.0}, {"member": "tetragonal MoSi₂(110)", "note": "With shared crowding, 0 K. MoCl3 leaves as fast as its vapour pressure in the model allows at 350 to 375 °C in rev-vdW-DF2; 350 to 450 °C in r²SCAN+rVV10; 375 °C in optB88-vdW. That rate is an upper bound, and the pressure can be several powers of ten off, so any etching, onset or end of growth there is unsure. In rev-vdW-DF2 at 300 to 400 °C a dose converts or removes nearly all of the main solid in the one layer within reach, so with a deeper reach it might go on."}, {"member": "tetragonal MoSi₂(112)", "note": "With shared crowding, 25 K. At 300 °C rev-vdW-DF2 favours solid MoCl2 after MoCl4, by 0.09 eV an atom. The model keeps such atoms on top, for another dose to remove, so a real film may be less pure, or that solid. Up to 400 °C the film is etched as MoCl3 in only some functionals (400 °C in RPBE), so that may be their error. At 400 °C that gas's vapour pressure is about 1e-3 Pa in rev-vdW-DF2, 1e-4 Pa in r²SCAN+rVV10, 1e-4 Pa in optB88-vdW and 1e8 Pa in RPBE. In rev-vdW-DF2 at 275 to 400 °C a dose converts or removes nearly all of the main solid in the one layer within reach, so with a deeper reach it might go on. Near or below the simulated amounts of Si*, DFT's layers rebuild the face or react, so their saturation is unsure, and a real face may go on reacting.", "rev-vdW-DF2": 225.0, "RPBE": 0.0}]}]}